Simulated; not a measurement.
{"formula": "Fr5AuH4", "space_group": "Immm", "property": "relaxed structure and formation energy", "method": {"name": "r²SCAN+rVV10", "program": "dft", "known_error": "On compounds with a large volume per atom in our tests, it missed measured formation enthalpies by 0.06 eV per atom and volumes by 1.7% on average."}, "notes": ["A learned potential took the relaxation's first steps, and DFT finished it. No distortion of lower symmetry was looked for, except any that an order of spins or orbitals brings, so the crystal may be unstable against one.", "The values with spin–orbit coupling rest on a further run, with no atom moved. All the others leave it out.", "The hull is built from a list of measured and predicted phases of these elements, in the same method. Most of those were relaxed by a learned potential and then loosely by DFT, which in a few left the potential's cell as it was.", "The formation energy leaves out zero-point energy, which matters with so much hydrogen.", "A label such as Fr1 counts that element's sites, in the structure's order.", "The formation energy is relative to bcc Fr (a calculated form, as the solid has never been made), fcc Au and H₂ molecules.", "Our list of phases has no other structure of this formula, so none was compared.", "Nearly all the compounds of Fr from which the hull is built are copies of like elements' compounds, so a missing competing phase is likelier than usual.", "Francium has no stable isotope, so this crystal is radioactive.", "The gap in r²SCAN+rVV10 is typically 20 to 30% too narrow, by our tests."], "structure": {"cell": {"a": 4.598, "b": 6.715, "c": 23.468}, "sites": [["Fr", "2a", 0, 0, 0], ["Fr", "4i", 0, 0, 0.1971], ["Fr", "4i", 0, 0, 0.3841], ["Au", "2d", 0.5, 0, 0.5], ["H", "4j", 0.5, 0, 0.103], ["H", "4j", 0.5, 0, 0.2931]], "relaxed_in": "r²SCAN+rVV10", "before_relaxation": {"source": "a guess, made by putting other elements into another crystal's structure, with its cell estimated from like compounds, by learned potentials and a fit to DFT's volumes", "space_group": "Immm", "cell": {"a": 4.729, "b": 6.879, "c": 23.967}, "sites": [["Fr", "2a", 0, 0, 0], ["Fr", "4i", 0, 0, 0.1976], ["Fr", "4i", 0, 0, 0.3862], ["Au", "2d", 0.5, 0, 0.5], ["H", "4j", 0.5, 0, 0.1047], ["H", "4j", 0.5, 0, 0.2957]]}}, "values": {"formation_energy_eV_per_atom": -0.197, "energy_above_hull_meV_per_atom": 40, "band_gap_eV": 1.73, "gap_is_direct": true, "least_direct_gap_eV": 1.73, "density_g_per_cm3": 6.03, "volume_Å3_per_atom": 36.23, "magnetic_order": "none", "formation_energy_with_spin_orbit_eV_per_atom": -0.193, "band_gap_with_spin_orbit_eV": 1.66, "least_direct_gap_with_spin_orbit_eV": 1.66, "dimensions_of_bonding": 3, "is_polar": false, "nearest_neighbours_Å": {"Fr–H": 3.14, "Fr–Au": 3.36}, "neighbours": {"Fr1": "4 H at 3.34 Å and 2 Au at 3.36 Å (Au–Fr–Au 180°)", "Fr2": "6 H (2 at 3.19, 2 at 3.22 and 2 at 3.37 Å) [FrH₆ octahedron]", "Fr3": "4 H (2 at 3.14 and 2 at 3.37 Å) and 2 Au at 3.56 Å (Au–Fr–Au 80°) [FrH₄, with angles of 93, 94 and 170°]", "Au": "6 Fr (2 at 3.36 and 4 at 3.56 Å) [octahedron, angles 80 to 100°]", "H1": "6 Fr (2 at 3.19, 2 at 3.34 and 2 at 3.37 Å)", "H2": "6 Fr (2 at 3.14, 2 at 3.22 and 2 at 3.37 Å)"}, "lowest_mixture_of_other_formulas": [{"formula": "FrH", "space_group": "Fm-3m", "share_of_atoms": 0.8, "formation_energy_eV_per_atom": -0.226, "structure_is_by_analogy": true}, {"formula": "FrAu", "space_group": "Cmcm", "share_of_atoms": 0.2, "formation_energy_eV_per_atom": -0.277, "structure_is_by_analogy": true}], "energy_above_that_mixture_meV_per_atom": 40}, "notes_on_the_results": {"notes": ["The relaxed crystal is itself among the listed phases, one built by analogy with a form of Cs₅AuH₄.", "No moments survive from a start with parallel spins.", "The band gap is direct, at the zone-boundary point k = (0.5, 0.5, 0). Here k is in the reciprocal axes of the conventional cell."]}, "run_times": {"relaxation_and_ground_state": ["The learned potential PET-MAD, first guess at the structure, which DFT may not use (10 atoms): 17 s on 4 vCPUs (AMD EPYC).", "r²SCAN+rVV10 single point, 2 runs (10 atoms): 44 s (15 k-points) and 94 s (25 k-points, spin-polarised) on 4 vCPUs (Intel Xeon).", "r²SCAN+rVV10 relaxation (10 atoms, 25 k-points, 9 steps): 3.8 min on 4 vCPUs (Intel Xeon).", "r²SCAN+rVV10 relaxation (10 atoms, 120 k-points, 2 steps): 47 s on 16 vCPUs (Intel Xeon).", "r²SCAN+rVV10 single point with band energies (10 atoms, 25 k-points, bands at 59 k-points): 10 s on 16 vCPUs (AMD EPYC).", "r²SCAN+rVV10 single point with band energies (10 atoms, 25 k-points, bands at 15 k-points): 45 s on 4 vCPUs (Intel Xeon).", "r²SCAN+rVV10+SOC single point with band energies (10 atoms, 15 k-points, bands at 9 k-points): 58 s on 16 vCPUs (Intel Xeon).", "Together these used 59 vCPU-minutes."]}}